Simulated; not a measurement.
{"formula": "Y11Nb3O24", "space_group": "P1", "property": "infrared spectrum", "method": {"name": "r²SCAN, from the harmonic vibrations at Γ and the Born charges", "program": "dft", "known_error": "In our tests of r²SCAN on 200 measured infrared and Raman lines of 41 crystals, half of the frequencies were within 1.6% and nine in ten within 7%, soft ones worst, but no intensity was compared with a measurement."}, "notes": ["By symmetry, the optical modes are 111A, seen in both Raman and infrared spectra.", "Only a few kinds of bond are examined in naming a mode's motion, so it may also stretch others.", "The lines are at their harmonic, transverse frequencies. Stability away from Γ wasn't calculated. Intensities are areas, averaged over directions and for a mole of the formula as it's written. A relative one has the largest as 100. Only the main shares of the kinetic energy are given.", "The remaining notes are on the crystal's structure and ground state.", "In a wide-gap oxide of Ti, V, Nb, Ta, Mo or W, the gap in r²SCAN is typically 0 to 15% below the measured edge of absorption, by our tests."], "caution": "Some of these results are doubtful; see the notes after them.", "values": {"infrared_active_lines": 111, "strongest_line_cm-1": 365, "its_intensity_km_per_mol": 2998, "total_intensity_km_per_mol": 41376, "highest_polar_longitudinal_frequency_cm-1": 789, "lines": [{"frequency_cm-1": 85, "symmetry": "A", "relative_intensity": 3, "raman_active": true, "kinetic_energy": "Y 67%, Nb 18%, O 15%"}, {"frequency_cm-1": 95, "symmetry": "A", "relative_intensity": 6, "raman_active": true, "kinetic_energy": "Y 71%, O 19%"}, {"frequency_cm-1": 99, "symmetry": "A", "relative_intensity": 16, "raman_active": true, "kinetic_energy": "Nb 54%, Y 33%"}, {"frequency_cm-1": 107, "symmetry": "A", "relative_intensity": 3, "raman_active": true, "kinetic_energy": "Y 79%"}, {"frequency_cm-1": 115, "symmetry": "A", "relative_intensity": 2, "raman_active": true, "kinetic_energy": "Y 76%"}, {"frequency_cm-1": 117, "symmetry": "A", "relative_intensity": 0, "raman_active": true, "kinetic_energy": "Y 66%, Nb 18%, O 16%"}, {"frequency_cm-1": 125, "symmetry": "A", "relative_intensity": 5, "raman_active": true, "kinetic_energy": "Y 81%"}, {"frequency_cm-1": 130, "symmetry": "A", "relative_intensity": 3, "raman_active": true, "kinetic_energy": "Y 73%, O 19%"}, {"frequency_cm-1": 134, "symmetry": "A", "relative_intensity": 3, "raman_active": true, "kinetic_energy": "Y 74%, O 17%"}, {"frequency_cm-1": 138, "symmetry": "A", "relative_intensity": 0, "raman_active": true, "kinetic_energy": "Y 73%"}, {"frequency_cm-1": 139, "symmetry": "A", "relative_intensity": 6, "raman_active": true, "kinetic_energy": "Y 78%, O 16%"}, {"frequency_cm-1": 140, "symmetry": "A", "relative_intensity": 0, "raman_active": true, "kinetic_energy": "Y 64%, Nb 25%"}, {"frequency_cm-1": 144, "symmetry": "A", "relative_intensity": 7, "raman_active": true, "kinetic_energy": "Y 67%, Nb 24%"}, {"frequency_cm-1": 149, "symmetry": "A", "relative_intensity": 5, "raman_active": true, "kinetic_energy": "Y 78%"}, {"frequency_cm-1": 151, "symmetry": "A", "relative_intensity": 1, "raman_active": true, "kinetic_energy": "Y 89%"}, {"frequency_cm-1": 152, "symmetry": "A", "relative_intensity": 3, "raman_active": true, "kinetic_energy": "Y 84%"}, {"frequency_cm-1": 157, "symmetry": "A", "relative_intensity": 1, "raman_active": true, "kinetic_energy": "Y 79%, O 17%"}, {"frequency_cm-1": 161, "symmetry": "A", "relative_intensity": 2, "raman_active": true, "kinetic_energy": "Y 87%"}, {"frequency_cm-1": 163, "symmetry": "A", "relative_intensity": 3, "raman_active": true, "kinetic_energy": "Y 67%, O 20%"}, {"frequency_cm-1": 165, "symmetry": "A", "relative_intensity": 3, "raman_active": true, "kinetic_energy": "Y 79%"}, {"frequency_cm-1": 167, "symmetry": "A", "relative_intensity": 13, "raman_active": true, "kinetic_energy": "Y 52%, O 35%"}, {"frequency_cm-1": 174, "symmetry": "A", "relative_intensity": 3, "raman_active": true, "kinetic_energy": "Y 68%, Nb 20%"}, {"frequency_cm-1": 179, "symmetry": "A", "relative_intensity": 5, "raman_active": true, "kinetic_energy": "Y 77%"}, {"frequency_cm-1": 183, "symmetry": "A", "relative_intensity": 24, "raman_active": true, "kinetic_energy": "Y 46%, O 33%, Nb 21%"}, {"frequency_cm-1": 186, "symmetry": "A", "relative_intensity": 15, "raman_active": true, "kinetic_energy": "Y 70%, O 19%"}, {"frequency_cm-1": 189, "symmetry": "A", "relative_intensity": 28, "raman_active": true, "kinetic_energy": "Y 57%, O 24%, Nb 19%"}, {"frequency_cm-1": 194, "symmetry": "A", "relative_intensity": 26, "raman_active": true, "kinetic_energy": "O 52%, Y 28%, Nb 20%"}, {"frequency_cm-1": 201, "symmetry": "A", "relative_intensity": 17, "raman_active": true, "kinetic_energy": "O 44%, Y 40%, Nb 17%"}, {"frequency_cm-1": 204, "symmetry": "A", "relative_intensity": 24, "raman_active": true, "kinetic_energy": "O 42%, Y 39%, Nb 19%"}, {"frequency_cm-1": 207, "symmetry": "A", "relative_intensity": 9, "raman_active": true, "kinetic_energy": "Y 41%, O 40%, Nb 19%"}, {"frequency_cm-1": 209, "symmetry": "A", "relative_intensity": 0, "raman_active": true, "kinetic_energy": "Y 47%, O 41%"}, {"frequency_cm-1": 217, "symmetry": "A", "relative_intensity": 14, "raman_active": true, "kinetic_energy": "O 45%, Y 41%"}, {"frequency_cm-1": 223, "symmetry": "A", "relative_intensity": 10, "raman_active": true, "kinetic_energy": "Y 48%, O 35%, Nb 17%"}, {"frequency_cm-1": 224, "symmetry": "A", "relative_intensity": 16, "raman_active": true, "kinetic_energy": "O 60%, Y 37%"}, {"frequency_cm-1": 231, "symmetry": "A", "relative_intensity": 3, "raman_active": true, "kinetic_energy": "Y 46%, O 42%"}, {"frequency_cm-1": 233, "symmetry": "A", "relative_intensity": 2, "raman_active": true, "kinetic_energy": "Y 46%, O 45%"}, {"frequency_cm-1": 239, "symmetry": "A", "relative_intensity": 2, "raman_active": true, "kinetic_energy": "O 49%, Y 43%"}, {"frequency_cm-1": 244, "symmetry": "A", "relative_intensity": 0, "raman_active": true, "kinetic_energy": "O 47%, Y 39%"}, {"frequency_cm-1": 247, "symmetry": "A", "relative_intensity": 11, "raman_active": true, "kinetic_energy": "Y 58%, O 40%"}, {"frequency_cm-1": 255, "symmetry": "A", "relative_intensity": 2, "raman_active": true, "kinetic_energy": "O 61%, Y 34%"}, {"frequency_cm-1": 257, "symmetry": "A", "relative_intensity": 4, "raman_active": true, "kinetic_energy": "O 48%, Y 43%"}, {"frequency_cm-1": 259, "symmetry": "A", "relative_intensity": 3, "raman_active": true, "kinetic_energy": "O 48%, Y 47%"}, {"frequency_cm-1": 260, "symmetry": "A", "relative_intensity": 18, "raman_active": true, "kinetic_energy": "O 44%, Y 41%"}, {"frequency_cm-1": 272, "symmetry": "A", "relative_intensity": 31, "raman_active": true, "kinetic_energy": "O 58%, Y 32%"}, {"frequency_cm-1": 275, "symmetry": "A", "relative_intensity": 43, "raman_active": true, "kinetic_energy": "O 75%, Y 21%"}, {"frequency_cm-1": 276, "symmetry": "A", "relative_intensity": 0, "raman_active": true, "kinetic_energy": "Y 60%, O 32%"}, {"frequency_cm-1": 282, "symmetry": "A", "relative_intensity": 2, "raman_active": true, "kinetic_energy": "O 65%, Y 32%"}, {"frequency_cm-1": 288, "symmetry": "A", "relative_intensity": 6, "raman_active": true, "kinetic_energy": "O 61%, Y 33%"}, {"frequency_cm-1": 291, "symmetry": "A", "relative_intensity": 0, "raman_active": true, "kinetic_energy": "O 55%, Y 42%"}, {"frequency_cm-1": 296, "symmetry": "A", "relative_intensity": 14, "raman_active": true, "kinetic_energy": "O 61%, Y 33%"}, {"frequency_cm-1": 299, "symmetry": "A", "relative_intensity": 10, "raman_active": true, "kinetic_energy": "O 61%, Y 31%"}, {"frequency_cm-1": 312, "symmetry": "A", "relative_intensity": 28, "raman_active": true, "kinetic_energy": "O 75%, Y 16%"}, {"frequency_cm-1": 313, "symmetry": "A", "relative_intensity": 27, "raman_active": true, "kinetic_energy": "O 81%"}, {"frequency_cm-1": 322, "symmetry": "A", "relative_intensity": 0, "raman_active": true, "kinetic_energy": "O 80%"}, {"frequency_cm-1": 323, "symmetry": "A", "relative_intensity": 33, "raman_active": true, "kinetic_energy": "O 81%"}, {"frequency_cm-1": 328, "symmetry": "A", "relative_intensity": 34, "raman_active": true, "kinetic_energy": "O 76%"}, {"frequency_cm-1": 331, "symmetry": "A", "relative_intensity": 57, "raman_active": true, "kinetic_energy": "O 79%"}, {"frequency_cm-1": 332, "symmetry": "A", "relative_intensity": 8, "raman_active": true, "kinetic_energy": "O 85%"}, {"frequency_cm-1": 339, "symmetry": "A", "relative_intensity": 17, "raman_active": true, "kinetic_energy": "O 83%"}, {"frequency_cm-1": 344, "symmetry": "A", "relative_intensity": 83, "raman_active": true, "kinetic_energy": "O 79%"}, {"frequency_cm-1": 347, "symmetry": "A", "relative_intensity": 52, "raman_active": true, "kinetic_energy": "O 85%"}, {"frequency_cm-1": 350, "symmetry": "A", "relative_intensity": 25, "raman_active": true, "kinetic_energy": "O 92%"}, {"frequency_cm-1": 357, "symmetry": "A", "relative_intensity": 7, "raman_active": true, "kinetic_energy": "O 90%"}, {"frequency_cm-1": 363, "symmetry": "A", "relative_intensity": 41, "raman_active": true, "kinetic_energy": "O 91%"}, {"frequency_cm-1": 365, "symmetry": "A", "relative_intensity": 100, "raman_active": true, "kinetic_energy": "O 74%, Nb 18%"}, {"frequency_cm-1": 372, "symmetry": "A", "relative_intensity": 23, "raman_active": true, "kinetic_energy": "O 92%"}, {"frequency_cm-1": 379, "symmetry": "A", "relative_intensity": 38, "raman_active": true, "kinetic_energy": "O 81%"}, {"frequency_cm-1": 384, "symmetry": "A", "relative_intensity": 4, "raman_active": true, "kinetic_energy": "O 93%"}, {"frequency_cm-1": 389, "symmetry": "A", "relative_intensity": 5, "raman_active": true, "kinetic_energy": "O 90%"}, {"frequency_cm-1": 392, "symmetry": "A", "relative_intensity": 5, "raman_active": true, "kinetic_energy": "O 91%"}, {"frequency_cm-1": 395, "symmetry": "A", "relative_intensity": 17, "raman_active": true, "kinetic_energy": "O 92%"}, {"frequency_cm-1": 399, "symmetry": "A", "relative_intensity": 14, "raman_active": true, "kinetic_energy": "O 90%"}, {"frequency_cm-1": 402, "symmetry": "A", "relative_intensity": 4, "raman_active": true, "kinetic_energy": "O 91%"}, {"frequency_cm-1": 405, "symmetry": "A", "relative_intensity": 42, "raman_active": true, "kinetic_energy": "O 92%"}, {"frequency_cm-1": 416, "symmetry": "A", "relative_intensity": 4, "raman_active": true, "kinetic_energy": "O 93%"}, {"frequency_cm-1": 418, "symmetry": "A", "relative_intensity": 19, "raman_active": true, "kinetic_energy": "O 93%"}, {"frequency_cm-1": 421, "symmetry": "A", "relative_intensity": 31, "raman_active": true, "kinetic_energy": "O 90%"}, {"frequency_cm-1": 424, "symmetry": "A", "relative_intensity": 2, "raman_active": true, "kinetic_energy": "O 89%"}, {"frequency_cm-1": 425, "symmetry": "A", "relative_intensity": 15, "raman_active": true, "kinetic_energy": "O 91%"}, {"frequency_cm-1": 434, "symmetry": "A", "relative_intensity": 7, "raman_active": true, "kinetic_energy": "O 92%"}, {"frequency_cm-1": 438, "symmetry": "A", "relative_intensity": 21, "raman_active": true, "kinetic_energy": "O 92%"}, {"frequency_cm-1": 441, "symmetry": "A", "relative_intensity": 11, "raman_active": true, "kinetic_energy": "O 93%"}, {"frequency_cm-1": 443, "symmetry": "A", "relative_intensity": 6, "raman_active": true, "kinetic_energy": "O 97%"}, {"frequency_cm-1": 459, "symmetry": "A", "relative_intensity": 2, "raman_active": true, "kinetic_energy": "O 94%"}, {"frequency_cm-1": 470, "symmetry": "A", "relative_intensity": 11, "raman_active": true, "kinetic_energy": "O 95%"}, {"frequency_cm-1": 475, "symmetry": "A", "relative_intensity": 3, "raman_active": true, "kinetic_energy": "O 96%"}, {"frequency_cm-1": 478, "symmetry": "A", "relative_intensity": 11, "raman_active": true, "kinetic_energy": "O 96%"}, {"frequency_cm-1": 491, "symmetry": "A", "relative_intensity": 6, "raman_active": true, "kinetic_energy": "O 96%"}, {"frequency_cm-1": 502, "symmetry": "A", "relative_intensity": 7, "raman_active": true, "kinetic_energy": "O 97%"}, {"frequency_cm-1": 505, "symmetry": "A", "relative_intensity": 6, "raman_active": true, "kinetic_energy": "O 97%", "motion": "stretches Nb–O"}, {"frequency_cm-1": 516, "symmetry": "A", "relative_intensity": 6, "raman_active": true, "kinetic_energy": "O 98%"}, {"frequency_cm-1": 523, "symmetry": "A", "relative_intensity": 6, "raman_active": true, "kinetic_energy": "O 97%"}, {"frequency_cm-1": 529, "symmetry": "A", "relative_intensity": 9, "raman_active": true, "kinetic_energy": "O 96%"}, {"frequency_cm-1": 536, "symmetry": "A", "relative_intensity": 2, "raman_active": true, "kinetic_energy": "O 95%"}, {"frequency_cm-1": 538, "symmetry": "A", "relative_intensity": 2, "raman_active": true, "kinetic_energy": "O 96%"}, {"frequency_cm-1": 546, "symmetry": "A", "relative_intensity": 5, "raman_active": true, "kinetic_energy": "O 97%"}, {"frequency_cm-1": 553, "symmetry": "A", "relative_intensity": 2, "raman_active": true, "kinetic_energy": "O 98%"}, {"frequency_cm-1": 559, "symmetry": "A", "relative_intensity": 2, "raman_active": true, "kinetic_energy": "O 98%"}, {"frequency_cm-1": 570, "symmetry": "A", "relative_intensity": 13, "raman_active": true, "kinetic_energy": "O 98%"}, {"frequency_cm-1": 579, "symmetry": "A", "relative_intensity": 15, "raman_active": true, "kinetic_energy": "O 96%"}, {"frequency_cm-1": 590, "symmetry": "A", "relative_intensity": 10, "raman_active": true, "kinetic_energy": "O 95%"}, {"frequency_cm-1": 598, "symmetry": "A", "relative_intensity": 4, "raman_active": true, "kinetic_energy": "O 93%"}, {"frequency_cm-1": 610, "symmetry": "A", "relative_intensity": 22, "raman_active": true, "kinetic_energy": "O 95%"}, {"frequency_cm-1": 623, "symmetry": "A", "relative_intensity": 3, "raman_active": true, "kinetic_energy": "O 94%"}, {"frequency_cm-1": 651, "symmetry": "A", "relative_intensity": 2, "raman_active": true, "kinetic_energy": "O 92%", "motion": "stretches Nb–O"}, {"frequency_cm-1": 654, "symmetry": "A", "relative_intensity": 4, "raman_active": true, "kinetic_energy": "O 91%", "motion": "stretches Nb–O"}, {"frequency_cm-1": 659, "symmetry": "A", "relative_intensity": 6, "raman_active": true, "kinetic_energy": "O 93%", "motion": "stretches Nb–O"}, {"frequency_cm-1": 678, "symmetry": "A", "relative_intensity": 5, "raman_active": true, "kinetic_energy": "O 92%", "motion": "stretches Nb–O"}, {"frequency_cm-1": 719, "symmetry": "A", "relative_intensity": 0, "raman_active": true, "kinetic_energy": "O 98%", "motion": "stretches Nb–O"}, {"frequency_cm-1": 738, "symmetry": "A", "relative_intensity": 0, "raman_active": true, "kinetic_energy": "O 99%", "motion": "stretches Nb–O"}, {"frequency_cm-1": 783, "symmetry": "A", "relative_intensity": 4, "raman_active": true, "kinetic_energy": "O 98%", "motion": "stretches Nb–O"}]}, "structure": {"cell": {"a": 8.298, "b": 8.341, "c": 8.4, "alpha": 70.84, "beta": 72.43, "gamma": 71.55}, "sites": [["Y", "1a", 0, 0, 0], ["Y", "1a", 0.0204, 0.8065, 0.6688], ["Y", "1a", 0.1928, 0.3597, 0.8846], ["Y", "1a", 0.2224, 0.1716, 0.547], ["Y", "1a", 0.3222, 0.9756, 0.2096], ["Y", "1a", 0.4964, 0.4984, 0.4829], ["Y", "1a", 0.5272, 0.3044, 0.1543], ["Y", "1a", 0.6888, 0.8657, 0.3792], ["Y", "1a", 0.715, 0.6658, 0.0452], ["Y", "1a", 0.8331, 0.4644, 0.6923], ["Y", "1a", 0.8868, 0.1964, 0.3512], ["Nb", "1a", 0.1001, 0.5956, 0.2815], ["Nb", "1a", 0.4001, 0.6835, 0.8271], ["Nb", "1a", 0.6059, 0.0815, 0.7666], ["O", "1a", 0.0108, 0.3782, 0.4073], ["O", "1a", 0.034, 0.2408, 0.7827], ["O", "1a", 0.0963, 0.1706, 0.1104], ["O", "1a", 0.1175, 0.0065, 0.4537], ["O", "1a", 0.1865, 0.802, 0.1727], ["O", "1a", 0.2107, 0.8894, 0.7831], ["O", "1a", 0.2713, 0.5255, 0.0262], ["O", "1a", 0.2862, 0.5992, 0.6936], ["O", "1a", 0.3163, 0.4416, 0.3597], ["O", "1a", 0.3969, 0.2278, 0.6747], ["O", "1a", 0.4436, 0.0749, 0.354], ["O", "1a", 0.4725, 0.1635, 0.9811], ["O", "1a", 0.5074, 0.8576, 0.8767], ["O", "1a", 0.5357, 0.7502, 0.2789], ["O", "1a", 0.5816, 0.6678, 0.6145], ["O", "1a", 0.6076, 0.5138, 0.9248], ["O", "1a", 0.6816, 0.417, 0.2542], ["O", "1a", 0.6988, 0.2913, 0.6364], ["O", "1a", 0.7441, 0.9874, 0.5636], ["O", "1a", 0.777, 0.0915, 0.1902], ["O", "1a", 0.8136, 0.9446, 0.8689], ["O", "1a", 0.9042, 0.7136, 0.1715], ["O", "1a", 0.9418, 0.5673, 0.8504], ["O", "1a", 0.9678, 0.6764, 0.486]], "relaxed_in": "r²SCAN", "starting_structure": "a guess, made by putting other elements into another crystal's structure, and relaxing or resizing it with learned potentials"}, "ground_state": {"method": "r²SCAN", "program": "dft", "energy_above_hull_meV_per_atom": 0, "magnetic_order": "none"}, "notes_on_the_results": {"notes": ["The second strongest line, at 344 cm⁻¹, is 83% as strong as the strongest, so a small error could make them change places.", "The Born charges, as means over directions and each element's atoms, are 3.86 for Y, 6.34 for Nb and −2.56 for O. A line's dipole needn't follow from the mean Born charges, since their principal values run from 2.98 to 4.55 for Y, from 5.00 to 7.49 for Nb and from −4.79 to −1.38 for O."]}, "run_times": {"this_property": ["r²SCAN DFPT Γ-point phonons, permittivity and Born charges with their ground state (38 atoms, 3×3×3 k-mesh, further k-points of its own for the field's response): 6.2 min on 16 vCPUs (AMD EPYC)."]}}